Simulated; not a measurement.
{"formula": "Fr2Rh3O4", "space_group": "Fmmm", "property": "Bader charges", "method": {"name": "r²SCAN, with Bader's analysis of the density", "program": "our DFT code", "known_error": "In our tests on over 100 crystals, our DFT code's and VASP's mean charges of an element differed by 0.01 e in the median, and by about 0.3 e at most, in perchlorates, where our DFT code's match a calculation with all the electrons."}, "notes": ["A Bader charge is not an oxidation state: in a salt it's usually smaller, and in an alloy it also counts how the atoms share the space.", "Our own script averages the atoms' charges, and gives any maximum of the density on a bond between two like atoms of a non-metal or metalloid to those atoms.", "Electrons between the atoms, as in an electride, count as an atom's unless the density has a maximum there.", "The values leave out spin–orbit coupling.", "The remaining notes are on the crystal's structure and ground state.", "Nearly all the compounds of Fr from which the hull is built are copies of like elements' compounds, so a missing competing phase is likelier than usual."], "structure": {"cell": {"a": 5.332, "b": 9.171, "c": 16.294}, "sites": [["Fr", "8i", 0, 0, 0.3487], ["Rh", "4a", 0, 0, 0], ["Rh", "8e", 0.25, 0.25, 0], ["O", "16m", 0, 0.167, 0.0815]], "relaxed_in": "r²SCAN", "starting_structure": "a guess, made by putting other elements into another crystal's structure, with its cell estimated from like compounds, by learned potentials and a fit to DFT's volumes"}, "values": {"mean_charges_e": {"Fr": 0.85, "Rh": 0.76, "O": -0.99}, "mean_basin_volumes_Å3": {"Fr": 41.7, "Rh": 15.5, "O": 14.4}}, "ground_state": {"method": "r²SCAN", "program": "our DFT code", "energy_above_hull_meV_per_atom": 0, "magnetic_order": "none"}, "notes_on_the_results": {"notes": ["The basins leave out 6% of the cell, where the density is under 0.001 electrons per bohr³."]}, "run_times": {"this_property": ["Our DFT code, r²SCAN single point with Bader charges (9 atoms, 448 k-points): 53 s on 4 vCPUs (Intel Xeon)."]}}